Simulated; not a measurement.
{"property": "nucleation of a metal on a surface: a small cluster, flat against heaped", "metal": "Au", "atoms": 5, "substrate": "bare WC(0001), ending in W", "series": ["Au clusters on bare WC(0001), ending in W, by the number of atoms", "Clusters of 5 atoms on bare WC(0001), ending in W, by the metal", "Clusters of 5 Au atoms, by the substrate"], "slab": "The slab was cut from the bulk crystal, with 7 atomic layers, and W outermost on both sides. The lowest 3 are held at the bulk's places. Its cell has 84 atoms.", "method": "Plane-wave PAW DFT, with a dipole correction, a 3×3 k-mesh and 0.15 eV of Gaussian smearing, from which the energies are extrapolated to none. r²SCAN+rVV10 (cutoff 450 eV) chose the structures. RPBE (420 eV) and PBEsol (420 eV) relaxed those again wherever they give a value, with no wider search. All are on r²SCAN+rVV10's lattice. In the DFT code each final energy had a search for lower electronic states with collinear spins, which doesn't try every magnetic order. There is no spin–orbit, zero-point or thermal term, and no vibrations were calculated. The free atom is in each method's lowest state, which needn't be the real atom's.", "search": "The learned potentials PET-MAD-S v1.6.0 and PET-OMat-S v1.0.0 (with D3) and a third one relaxed 470 random, grown and altered starts, and any that split or came within 4.3 Å of its periodic image was dropped. r²SCAN+rVV10 at 450 eV on a 2×2 k-mesh shifted off Γ began to relax 23 of their low structures, and went on with 6, of which 3 had the full settings. A potential also chose some of the relaxations' steps, but every structure here ends on DFT's own forces (at most 0.06 eV/Å, or 0.08 in the other relaxed methods).", "definitions": "A cluster is heaped if an atom sits on top of others, or stands over 1.2 Å above one and clearly further from the slab, so an upright one counts. Any other is called flat, and can be tilted, puckered or even three-dimensional. Either may be a saddle. One under which a bond of the slab has parted counts apart, as reacted. Reactions, alloying and defects weren't searched for. But for their difference, the energies are of the lower of flat and heaped, and a positive binding is a gain.", "known_errors": "This method missed our own marks against measurements. In r²SCAN+rVV10, dimers' binding on metals had a median error of 47% (0.09 eV; always guessing the measured median gives 34%), too strong in 6 of 14, with the right sign in 10 of 11 changes over 0.1 eV. Lone atoms' binding, nearly all on metals, had a median error of 26% (0.53 eV; always guessing the measured median gives 15%), too strong in 21 of 26, with the right sign in 48 of 62 changes over 0.1 eV. Whether the flat cluster of six is the lower gave the observed wetting in 50 of 59 pairs, and wrongly said 'wets' in 9 and 'does not wet' in 0, while guessing that metals alone are wetted gets 50. No nitride, silica or passivated face was among these. A search of twice the effort from another seed, on 25 random pairs of this sort, ended over 0.1 eV lower for 8 of 129 structures and as much higher for 1 (by at most 1.2 eV, or 11% of that one's binding against free atoms). It found 6 forms that the first hadn't, and missed 3. With a denser mesh (and a metal one layer thicker) or a wider sheet, the binding per atom of 12 clusters of four against free atoms moved by at most 0.09 eV (2%). Heaped less flat moved by at most 0.11 eV (10% of its mean size), but for one case whose new search missed the lowest heap, by 2.0 eV.", "doubts": ["Some of these results are doubtful; see the notes after them."], "energies_eV": {"heaped less flat, for the whole cluster (positive if flat is lower)": {"r²SCAN+rVV10": 0.67, "RPBE": 0.3, "PBEsol": 0.75}, "binding per atom, against lone adatoms": {"r²SCAN+rVV10": 0.02, "RPBE": -0.06, "PBEsol": 0.11}, "binding of the last atom, against a lone adatom": {"r²SCAN+rVV10": 0.06, "RPBE": -0.09, "PBEsol": 0.19}, "energy per atom over the bulk metal": {"r²SCAN+rVV10": -0.36, "RPBE": -0.52, "PBEsol": -0.43}, "binding per atom, against free atoms": {"r²SCAN+rVV10": 4.18, "RPBE": 2.97, "PBEsol": 4.16}, "binding against two clusters, of 3 and 2 atoms": {"r²SCAN+rVV10": 0.25, "RPBE": -0.02, "PBEsol": 0.37}}, "agreement_on_the_sign": {"heaped less flat, for the whole cluster (positive if flat is lower)": "all 3 methods agree", "binding per atom, against lone adatoms": "the methods disagree"}, "structures_in_r²SCAN+rVV10": {"surface_cell_ang": [[10.07, 0.0], [-5.04, 8.72]], "flat": {"shape": "planar", "raised_atoms": 0, "distances_between_neighbours_ang": [2.85, 2.88, 2.88, 2.91, 2.91, 2.92, 2.92], "each_atom's_nearest_in_the_slab_ang": ["W 2.70, W 2.71, W 2.71", "W 2.72, W 2.80, W 2.80", "W 2.68, W 2.78, W 2.79", "W 2.68, W 2.78, W 2.79", "W 2.70, W 2.70, W 2.71"], "heights_over_the_clean_slab's_highest_atom_but_H_ang": [2.09, 2.21, 2.19, 2.19, 2.09], "largest_move_of_a_slab_atom_but_H_ang": 0.09, "bader_charge_e": -2.51, "atoms'_Hirshfeld_moments_muB": [0.0, 0.0, 0.0, 0.0, 0.0], "moment_of_the_cell_muB": 0.0, "work_function_eV": 4.3, "binding_within_the_cluster_lifted_off_and_frozen_eV": 8.25, "binding_of_that_frozen_cluster_to_the_slab_eV": 12.64, "distance_to_its_periodic_image_ang": 5.1, "atoms_from_its_middle_ang": ["Au 2.01 -2.33 -0.06", "Au -0.50 -0.86 0.06", "Au 1.99 0.59 0.03", "Au -0.48 2.02 0.03", "Au -3.02 0.58 -0.06"], "nearest_slab_atoms_ang": ["W 0.35 0.60 -2.08", "W -2.23 -0.97 -2.14", "W 0.28 -2.41 -2.14", "W -2.20 2.10 -2.14", "W 2.92 -0.86 -2.14", "W -4.75 0.57 -2.15", "W 2.87 -3.83 -2.15", "W 0.35 3.52 -2.16", "W 2.88 2.06 -2.16"]}, "heaped": {"shape": "three-dimensional", "raised_atoms": 1, "distances_between_neighbours_ang": [2.71, 2.71, 2.73, 2.95, 2.95, 3.03, 3.03, 3.06], "each_atom's_nearest_in_the_slab_ang": ["W 2.69, W 2.75, W 2.75", "W 2.70, W 2.73, W 2.75", "W 2.68, W 2.75, W 2.76", "W 2.70, W 2.73, W 2.75", "W 4.49"], "heights_over_the_clean_slab's_highest_atom_but_H_ang": [2.15, 2.15, 2.16, 2.15, 4.22], "largest_move_of_a_slab_atom_but_H_ang": 0.08, "bader_charge_e": -2.13, "atoms'_Hirshfeld_moments_muB": [0.0, 0.0, 0.0, 0.0, 0.0], "moment_of_the_cell_muB": 0.0, "work_function_eV": 4.47, "binding_within_the_cluster_lifted_off_and_frozen_eV": 7.73, "binding_of_that_frozen_cluster_to_the_slab_eV": 12.5, "distance_to_its_periodic_image_ang": 4.9, "atoms_from_its_middle_ang": ["Au 1.21 -2.10 -0.42", "Au 1.23 0.93 -0.42", "Au -1.35 2.34 -0.41", "Au -1.42 -0.61 -0.42", "Au 0.32 -0.56 1.66"], "nearest_slab_atoms_ang": ["W -0.52 0.90 -2.51", "W 2.03 -3.52 -2.55", "W -3.08 -0.60 -2.55", "W 2.06 2.37 -2.55", "W 2.09 -0.60 -2.54", "W -0.53 -2.11 -2.54", "W -0.49 3.82 -2.56", "W -3.06 2.34 -2.56"]}}, "lone_adatom": {"binding_against_the_free_atom_eV": {"r²SCAN+rVV10": 4.15, "RPBE": 3.03, "PBEsol": 4.05}, "in_r²SCAN+rVV10": {"each_atom's_nearest_in_the_slab_ang": ["W 2.69, W 2.69, W 2.69"], "heights_over_the_clean_slab's_highest_atom_but_H_ang": [2.07], "largest_move_of_a_slab_atom_but_H_ang": 0.06, "bader_charge_e": -0.51, "atoms'_Hirshfeld_moments_muB": [0.0], "moment_of_the_cell_muB": 0.0, "work_function_eV": 4.54}}, "free_atom's_unpaired_electrons": {"r²SCAN+rVV10": 1.0, "RPBE": 1.0, "PBEsol": 1.0}, "bulk_metal_cohesive_energy_eV": {"r²SCAN+rVV10": 3.82, "RPBE": 2.46, "PBEsol": 3.73}, "clean_slab_in_r²SCAN+rVV10": {"work_function_eV": 5.18}, "other_runs": "Those of the lone adatom, the clean slab and the other references are in this pair's record of two atoms, and each smaller cluster's in its own.", "notes_on_the_results": {"doubts": ["With 4 and 5 Au a learned potential gave a lower structure that came too near its periodic image, such as an endless chain, so a larger cell may hold a lower and longer shape."]}, "run_times": ["relaxations with a learned potential, and not DFT, 5 runs (89 atoms): 1 to 7 s each on one shared H100.", "search for a cluster's structures on the learned potential PET-MAD-S v1.6.0 (89 atoms): 380 s on 8 vCPUs (AMD EPYC).", "search for a cluster's structures on the learned potential PET-OMat-S v1.0.0 (89 atoms): 328 s on 8 vCPUs (AMD EPYC).", "r²SCAN+rVV10 points of a first look at a cluster, in the DFT code, 11 runs (89 atoms): 61 to 164 s each on 8 vCPUs (AMD EPYC, AMD EPYC 9755, Intel Xeon).", "r²SCAN+rVV10 points of a first look at a cluster (first steps chosen on PET-MAD-S v1.6.0, corrected to them), in the DFT code, 5 runs (89 atoms): 124 to 240 s each on 8 vCPUs (AMD EPYC 9755, Intel Xeon).", "r²SCAN+rVV10 points of a first look at a cluster (first steps chosen on PET-OMat-S v1.0.0, corrected to them), in the DFT code, 7 runs (89 atoms): 73 to 186 s each on 8 vCPUs (AMD EPYC, AMD EPYC 9755, Intel Xeon).", "r²SCAN+rVV10 points that relax a cluster, with the search for lower states (first steps chosen on PET-MAD-S v1.6.0, corrected to them), in the DFT code, 2 runs (89 atoms): 617 to 1,223 s each on 16 vCPUs (Intel Xeon, Intel Xeon 6975P-C).", "r²SCAN+rVV10 points that relax a cluster, with the search for lower states (first steps chosen on PET-OMat-S v1.0.0, corrected to them), in the DFT code (89 atoms): 471 s on 16 vCPUs (Intel Xeon).", "RPBE points that relax a cluster, with the search for lower states (first steps chosen on PET-MAD-S v1.6.0, corrected to them), in the DFT code, 2 runs (89 atoms): 216 to 238 s each on 16 vCPUs (AMD EPYC).", "PBEsol points that relax a cluster, with the search for lower states (first steps chosen on PET-MAD-S v1.6.0, corrected to them), in the DFT code, 2 runs (89 atoms): 381 to 930 s each on 16 vCPUs (AMD EPYC 9755, Intel Xeon).", "r²SCAN+rVV10 single points of a cluster lifted off its slab, with the search for lower states, in the DFT code, 2 runs (5 atoms): 64 to 146 s each on 8 vCPUs (AMD EPYC 9755)."]}